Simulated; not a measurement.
{"property": "binding of a point defect to a dislocation", "host": "Ir", "host_structure": "fcc", "dislocation": "1/2⟨110⟩ edge dislocation", "burgers_vector": "1/2⟨110⟩, 2.71 Å long", "line": "⟨112⟩", "glide_plane": "{111}", "defect": "Hf in place of Ir", "series": ["Substitutes for Ir, and its vacancy, at the 1/2⟨110⟩ edge dislocation in Ir, by defect", "Hf in place of Ir at the dislocations of Ir, by dislocation", "Substitutional Hf at the 1/2⟨110⟩ edge dislocation in fcc elements, by host"], "definition": "The defect's energy in the perfect crystal less that at its best place found at the core, each over the same cell without it, so that a positive value means attraction. The defect is defined by the atoms added and removed, and may take any shape.", "cell": "A periodic cell of 744 atoms, 9.4 Å long along the line, has two straight dislocations of opposite sign. Each lies 24 Å from the nearest other, and the cell was strained to cancel its mean normal stresses across the line, which leaves shear stresses of up to 1.7 GPa. Like dislocations repeat every 42 Å on a glide plane, which makes a split or spread core narrower than a lone one. One dislocation takes the defect.", "method": "Plane-wave PAW DFT in our DFT code, at 0 K, with no vibrations or spin–orbit coupling. Every run has a cutoff of 330 eV (the middle of its fade, and below the program's default for many elements), with our DFT code's larger frozen core for Ir, and Gaussian smearing of 0.25 eV. PBEsol relaxed the structures, at its own lattice. The values in r²SCAN and RPBE are single points on those, scaled to each one's own volume. Each supercell's energy follows our DFT code's search for lower electronic states, magnetic ones included. The reference is a perfect supercell of 288 atoms with the same length along the line. Forces are under 0.02 eV/Å, with the atoms over 11 Å across the line from the defect held, on a 1×1×2 k-mesh that is shifted by a quarter step. Half-shifted meshes of 2×2×7 and 3×3×7 in the two cells, run from the same moments with no new search, change PBEsol's binding by -0.03 eV, which is added to each method's value. They also decide between places within 0.08 eV.", "search": "At the core the learned potential PET-MAD made 47 relaxations, from unlike sites and from random leaps. DFT relaxed 5 structures: the lowest of those and some sites picked for their strain or bonding. The perfect crystal was searched likewise, with 1 in DFT.", "known_errors": "This kind of calculation narrowly missed its check against measurements. r²SCAN gave 9 of 13 bindings within a factor of 1.5 (median error 18%), while H in Al, N in Fe, O in Ta and Ag in Al were 36 to 70% too weak. Differences between like cases had 13 of 16 signs right, but a median error of 53%, where 50% was allowed. That covers only the hosts Al, Fe, Ni, Cu, Ag, Ta and W. In a test with embedded-atom potentials, this cell bound a vacancy 16% more strongly in Al and 26% more strongly in Cu than a cell over twice as wide. In 5 DFT repeats, a line at least half as long again changed the binding by 0.015 eV (3%) on average. In 11 random cases, a search twice as wide and from another seed changed none by over 0.03 eV (3%). On nine bindings in Al, Cu, Mo and W, eight of them in smaller cells, r²SCAN in VASP differed by 0.012 eV (2%) on average, and by at most 0.035 eV (9%). On 27 in Al, Nb and Ta it differed by 0.029 eV (4%) on average, and most for Fe, whose moments differed too: by 0.12 eV (14%) in Ta, and by 0.23 eV in Nb, where our DFT code found no binding. In 58 tests of r²SCAN, PBEsol and RPBE on small cells, these settings gave forces within 0.5% of those at 600 eV with the default cores.", "binding_energy_eV": {"PBEsol": 1.02, "r²SCAN": 1.08, "RPBE": 0.98}, "agreement": "All find attraction. They span 0.10 eV, or 10% of their mean size.", "by_place": {"about": "PBEsol's binding at each unlike place that it relaxed, on the relaxations' mesh, plus the finer meshes' change of the best place's binding. So the other rows can be 0.1 eV off.", "columns": ["x from the core's middle (Å)", "y", "the clean site's volume (% over the crystal's)", "nearest atoms", "binding (eV)"], "rows": [[-3.1, 1.3, 8.3, "13 Ir at 2.66–3.27 Å", 1.02], [-1.7, 1.3, 6.9, "12 Ir at 2.63–3.03 Å", 1.0], [18.2, -0.3, 0.0, "12 Ir at 2.72–2.75 Å", 0.0, "between the dislocations"], [-4.1, -0.8, -2.1, "12 Ir at 2.60–3.17 Å", -0.28], [3.7, -3.2, -3.4, "12 Ir at 2.63–2.76 Å", -0.28]]}, "structures_in_PBEsol": {"about": "Of the main states. Atoms are given in Å from the guest, with z along the line, and at the core y normal to {111}. The crystal's nearest neighbours are 2.71 Å apart. A Löwdin charge depends on its basis, and suits only a comparison of the two places.", "clean_core": {"atoms_unlike_the_crystal's_by_common_neighbour_analysis_in_4.69_ang_of_line": {"hcp": 8, "other": 9}}, "at_the_core": {"ang_from_the_core's_middle": 3.4, "side": "away from the extra half-plane (stretched)", "clean_site's_Voronoi_volume_percent_over_the_crystal's": 8.3, "nearest_atoms": "13 Ir at 2.66–3.27 Å", "ang_off_its_site": 0.06, "host_atoms_that_moved_over_0.3_bonds": 0, "Lowdin_charge_e": -0.01, "moment_added_to_the_cell_muB": 0.0, "atoms": ["Hf 0.00 0.00 0.00", "Ir 0.40 -2.29 -1.29", "Ir 1.52 2.17 0.63", "Ir -1.49 2.24 0.54", "Ir -0.92 -2.30 1.18", "Ir -1.74 0.02 2.15", "Ir -0.03 2.14 -1.78", "Ir 1.55 0.02 -2.34", "Ir 1.61 0.04 2.42", "Ir 1.65 -2.18 1.06", "Ir 2.98 0.02 0.01", "Ir -1.64 0.06 -2.55", "Ir -3.06 0.14 -0.25", "Ir -2.16 -2.17 -1.16", "Ir -0.06 2.10 2.89", "Ir 2.94 -2.24 -1.29", "Ir 2.96 2.16 -1.71"]}, "in_the_perfect_crystal": {"nearest_atoms": "12 Ir at 2.73 Å", "ang_off_its_site": 0.0, "host_atoms_that_moved_over_0.3_bonds": 0, "Lowdin_charge_e": -0.13, "moment_added_to_the_cell_muB": 0.0, "atoms": ["Hf 0.00 0.00 0.00", "Ir -1.37 0.00 -2.36", "Ir 1.37 0.00 2.36", "Ir -1.37 0.00 2.36", "Ir 1.37 0.00 -2.36", "Ir 0.00 -2.23 1.58", "Ir 0.00 2.23 -1.58", "Ir 1.37 -2.23 -0.79", "Ir -1.37 2.23 0.79", "Ir -1.37 -2.23 -0.79", "Ir 2.73 0.00 0.00", "Ir 1.37 2.23 0.79", "Ir -2.73 0.00 0.00", "Ir -2.70 2.21 -1.56", "Ir 2.70 -2.21 1.56", "Ir 2.70 2.21 -1.56", "Ir -2.70 -2.21 1.56", "Ir 0.00 -2.21 -3.12", "Ir 0.00 2.21 3.12"]}}, "run_times": ["PBEsol relaxation of the host alone in the dipole's cell, with a search for lower electronic states, in our DFT code (744 atoms): 332 s on one H200.", "a search of a defect's sites and shapes, with the learned potential PET-MAD, 2 runs (288 to 744 atoms): 165 to 318 s each on 16 vCPUs (AMD EPYC).", "PBEsol relaxation of the defect in the dipole's cell, with a search for lower electronic states, in our DFT code, 5 runs (744 atoms): 307 to 344 s each on one H100.", "PBEsol single point of the host alone in the dipole's cell, on a finer mesh, in our DFT code (744 atoms): 432 s on one H100.", "PBEsol single point of the defect in the dipole's cell, on a finer mesh, in our DFT code, 2 runs (744 atoms): 852 to 860 s each on one H100.", "r²SCAN single point of the defect in the dipole's cell, with a search for lower electronic states, in our DFT code (744 atoms): 455 s on one H100.", "r²SCAN single point of the host alone in the dipole's cell, with a search for lower electronic states, in our DFT code (744 atoms): 437 s on one H100.", "RPBE single point of the defect in the dipole's cell, with a search for lower electronic states, in our DFT code (744 atoms): 277 s on one H100.", "RPBE single point of the host alone in the dipole's cell, with a search for lower electronic states, in our DFT code (744 atoms): 259 s on one H100.", "PBEsol relaxation of the host alone in the perfect supercell, with a search for lower electronic states, in our DFT code (288 atoms): 1,248 s on 16 vCPUs (AMD EPYC).", "PBEsol relaxation of the defect in the perfect supercell, with a search for lower electronic states, in our DFT code (288 atoms): 3,078 s on 16 vCPUs (Intel Xeon).", "PBEsol single point of the host alone in the perfect supercell, on a finer mesh, in our DFT code (288 atoms): 49 s on one H200.", "PBEsol single point of the defect in the perfect supercell, on a finer mesh, in our DFT code (288 atoms): 51 s on one H100.", "r²SCAN single point of the defect in the perfect supercell, with a search for lower electronic states, in our DFT code (288 atoms): 56 s on one H100.", "r²SCAN single point of the host alone in the perfect supercell, with a search for lower electronic states, in our DFT code (288 atoms): 2,017 s on 16 vCPUs (AMD EPYC).", "RPBE single point of the defect in the perfect supercell, with a search for lower electronic states, in our DFT code (288 atoms): 36 s on one H100.", "RPBE single point of the host alone in the perfect supercell, with a search for lower electronic states, in our DFT code (288 atoms): 1,355 s on 16 vCPUs (AMD EPYC)."]}